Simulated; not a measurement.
{"capacitor": "A film of polar (Pca2₁) Hf₀.₅Zr₀.₅O₂ (001), 8 cation planes thick, at the polar bulk's lattice, between Ti-ended TiN(111) electrodes, polarised upwards, with one added H atom between cation planes 6 and 7", "model": "It's a periodic stack at 0 K, which starts as one domain with abrupt, coherent interfaces, though the search may move their outermost anions. One slab of the electrode joins the film's top to the next image's bottom, which shorts the capacitor. The cell's area is 79.2 Å², each plane has 6 of the film's cations, and the electrodes are strained onto it. The alloy is one ordered arrangement, with the same composition in every layer, so its gap can differ from a random alloy's. Unless a change is named, the film starts stoichiometric, with each face ending in half of a plane of O, one for each outermost cation. Polarisation is counted from the cubic fluorite's, with every O kept between its two planes of cations.", "method": "Plane-wave PAW DFT in VASP 6.6.1 at 520 eV, with 2 irreducible k-points, Gaussian smearing of 0.15 eV and no spin. For each face the learned potential PET-MAD proposed structures, from a basin-hopping search of the registry and the outermost atoms' places, at one orientation of the electrode. Where it found several low ones, they were ranked by three DFT steps each, in a film of 6 cation planes whose middle was held as in the bulk. The whole stack's atoms and its third cell vector were then relaxed in r²SCAN+rVV10, with PET-MAD proposing the steps. Every other method is a single point on that structure. In that relaxed stack PET-MAD tried 24 places for the atom. Its lowest was relaxed in r²SCAN+rVV10, as a neutral cell. The defect repeats every 79 Å² (1.3×10¹⁴ cm⁻²), with its nearest image 5.2 Å away. A defect can trade electrons with the electrodes, and a charged one is then a sheet of charge, which can cost more than a dilute one would. The H comes from H₂ at 0 K, with no zero-point energy or correction of the molecule's binding. Where atoms took each other's sites, the defect is given where it ended. The bands' shifts are those of the electrostatic potential at the cations. A barrier is the distance from the Fermi level to the film's band edge, extrapolated to its outermost cations along the straight line of the electrostatic potential at its middle's atoms, whose slope is the field. In a polar (001) fluorite that line is fitted with a tail from each face, which falls to 31% a plane, so its field is the one that the middle would have without the faces' distortions. r²SCAN+rVV10's edges are those of a crystal that repeats the film's middle, on a Γ-centred mesh and without spin–orbit coupling. A layer's offset is null where it lacks a fifth or more of the bulk's anions.", "known_errors": "These energies have no measured values to be checked against. Faces of nearly the same energy can have very different barriers, and the search can miss a lower one. Between HfO₂, Hf₀.₅Zr₀.₅O₂ and ZrO₂ on one electrode, beyond the usual shift between those films, 30% of the barriers differed by over 0.25 eV (14% of their mean), and the worst by 2.5 eV, which can reverse the change on switching. So such a difference may come from the face that was found, and not from the film or electrode.", "numerical_checks": "The relaxation took 7 DFT points, and left a largest force of 0.051 eV/Å. A single point with spin ended with moments of up to 0.27 µB, on Ti, and an energy 0.107 eV a cell lower.", "the_film's_bulk": {"lattice": "stress-free", "atoms_in_its_cell": 12, "that_cell's_r²SCAN+rVV10_edges_A": [5.245, 5.035, 5.057], "angles_deg": [90.0, 90.0, 90.0], "gaps_eV": {"r²SCAN+rVV10": 4.59, "PBEsol": 4.03, "LDA": 3.97, "RPBE": 4.14, "TASK": 5.33, "HSE06": 5.75}, "the_polar_phase's_r²SCAN+rVV10_polarisation_across_the_film_uC_per_cm2": 54.7, "its_PBEsol_optical_permittivity": 5.22}, "the_electrodes": {"crystal": "rock-salt TiN", "face": "Ti-ended TiN(111)", "r²SCAN+rVV10_bulk_a_b_c_A": [4.222, 4.222, 4.222], "principal_strains_to_fit_the_film_percent": [1.4, 1.2], "atomic_planes": 7, "atoms_in_its_first_plane": {"Ti": 10}}, "energy_to_make_it_eV": {"r²SCAN+rVV10": -0.26, "PBEsol": -0.16, "LDA": -0.28, "RPBE": 0.05, "the_methods_agree_in_sign": "too close to tell", "PBEsol_on_a_finer_k-mesh": -0.15, "r²SCAN+rVV10_with_spin": -0.26}, "without_the_defect": {"outcome": "It stays polar, with 90% of the bulk's polarisation across its middle, though at a face it became distorted.", "r²SCAN+rVV10_barriers_at_the_bottom_and_top_eV": {"for_electrons": [0.93, 0.39], "for_holes": [3.65, 4.19]}, "r²SCAN+rVV10_upward_field_MV_per_cm": -3.1}, "r²SCAN+rVV10_surroundings": {"the_moved_or_added_atom": {"height_above_the_bottom_cation_plane_A": 14.7, "its_nearest_atoms_A": "Hf 2.02; Zr 2.05; Zr 2.19; O 2.20; O 2.28; O 2.29; O 2.32; O 2.33", "Bader_charge_e": -0.55}, "electrons_that_the_electrode's_own_atoms_gain_at_the_bottom_and_top_by_Bader": [-0.02, 0.1], "cation_planes_from_the_bottom": {"height_A": [0.0, 2.49, 5.03, 7.56, 10.09, 12.62, 15.14, 17.48], "cations'_offset_above_their_layer's_anions_A": [null, 0.25, 0.26, 0.27, 0.27, 0.27, 0.2, null], "that_offset_in_the_bulk_A": [0.29, 0.29, 0.29, 0.29, 0.29, 0.29, 0.29, 0.29], "states_at_the_Fermi_level_per_eV_and_cation": [0.23, 0.014, 0.0021, 0.00057, 0.0029, 0.033, 0.11, 0.4], "cations'_mean_Bader_charge_e": [2.19, 2.67, 2.67, 2.67, 2.67, 2.66, 2.62, 1.94], "that_offset_without_the_defect_A": [null, 0.25, 0.26, 0.26, 0.26, 0.26, 0.18, null], "the_defect's_shift_of_the_bands_against_the_Fermi_level_eV": [-0.01, -0.03, -0.04, -0.05, -0.07, -0.12, -0.18, -0.02]}}, "r²SCAN+rVV10_structure": {"formula": "O96Hf24Zr24Ti40N30H1", "cell_A": [[5.245, 0.0, 0.0], [0.005, 15.105, 0.0], [0.888, -7.477, 29.938]], "only_these_atoms_are_printed": "those within 4.5 Å of the defect", "atoms_x_y_z_A": "O 3.38 0.81 10.81; O 1.44 13.96 11.38; O 4.08 13.57 11.40; Hf 0.23 2.54 12.53; Hf 0.23 12.59 12.62; Zr 2.84 14.93 12.70; O 2.00 1.63 13.14; O 4.66 0.85 13.36; O 1.98 11.58 13.37; O 3.98 3.46 13.79; O 1.34 3.87 13.88; O 1.23 13.96 13.89; O 3.97 13.43 13.92; H 2.91 0.25 14.70; Zr 2.52 2.37 15.05; Zr 2.41 12.63 15.15; Hf 4.84 14.93 15.17; O 0.99 1.17 15.96; O 3.84 11.23 16.07; O 3.83 3.70 16.16; O 0.95 13.70 16.31; O 1.25 3.58 16.39; O 3.70 1.22 16.51; O 3.63 13.73 16.54; Zr 2.14 15.08 17.42; Hf 5.05 2.59 17.48; O 3.42 15.09 18.98"}, "run_times": ["r²SCAN+rVV10 relaxation of the film's bulk crystal in VASP (12 atoms): 974 s on 32 vCPUs (AMD EPYC).", "r²SCAN+rVV10, PBEsol, LDA, RPBE, TASK band edges of the film's bulk crystal in VASP (12 atoms): 110 s on 32 vCPUs (AMD EPYC).", "HSE06 band edges of the film's bulk crystal in VASP (12 atoms): 2,856 s on 32 vCPUs (AMD EPYC).", "r²SCAN+rVV10 Berry phases and PBEsol optical permittivity of the film's bulk crystal in VASP (12 atoms): 1,084 s on 32 vCPUs (AMD EPYC).", "r²SCAN+rVV10 relaxation of an electrode's bulk crystal in VASP (8 atoms): 752 s on 16 vCPUs (AMD EPYC).", "r²SCAN+rVV10 relaxation and single points of a molecule in VASP (2 atoms): 117 s on 16 vCPUs (AMD EPYC).", "search for an interface's structure with the learned potential PET-MAD, 2 runs (142 atoms): 795 to 835 s each on 32 vCPUs (AMD EPYC).", "first relaxation of a capacitor with the learned potential PET-MAD, 8 runs (178 to 214 atoms): 18 to 47 s each on 8 vCPUs (AMD EPYC, Intel Xeon).", "r²SCAN+rVV10 relaxation of a capacitor in VASP, with steps from PET-MAD, 11 runs (178 to 215 atoms): 3,230 to 9,263 s each on 32 vCPUs (AMD EPYC, Intel Xeon).", "search for a defect's site with the learned potential PET-MAD (214 atoms): 118 s on 32 vCPUs (Intel Xeon).", "r²SCAN+rVV10 single point of a capacitor in VASP, with Bader charges by critic2, 2 runs (214 to 215 atoms): 2,504 to 5,795 s each on 32 vCPUs (AMD EPYC).", "PBEsol, LDA, RPBE single points of a capacitor in VASP, 2 runs (214 to 215 atoms): 2,857 to 4,279 s each on 32 vCPUs (AMD EPYC, Intel Xeon).", "PBEsol single point of a capacitor in VASP, 2 runs (214 to 215 atoms): 3,536 to 3,582 s each on 32 vCPUs (AMD EPYC).", "r²SCAN+rVV10 single point of a capacitor with spin in VASP, 2 runs (214 to 215 atoms): 5,560 to 5,934 s each on 32 vCPUs (AMD EPYC).", "TASK single point of a capacitor in VASP (214 atoms): 1,863 s on 32 vCPUs (AMD EPYC).", "r²SCAN+rVV10 band edges and Berry phase of a crystal that repeats the film's middle in VASP (12 atoms): 80 s on 32 vCPUs (AMD EPYC)."]}